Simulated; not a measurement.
{"material": "I-42d ZnGeAs₂(110) on F-43m YNiBi(110)", "family": "junctions of semiconductors and insulators", "design": {"substrate": "YNiBi", "film": "ZnGeAs2", "fit": 1}, "method": "One abrupt interface between two stoichiometric slabs in vacuum, at 0 K, with the film strained to the substrate. Indices are on the axes of each space group's standard setting. Each crystal was relaxed beforehand in r²SCAN+rVV10 in VASP. The learned potential PET-MAD ranked its faces and endings, and with D3 chose the arrangement, and but for magnetic metals and some other magnets set the film's thinning and inner displacements and each slab's far face, which DFT holds as they are. r²SCAN+rVV10 in our DFT code (PAW, 480 eV, dipole correction) relaxed up to 6 Å on each side of the interface, and the same atoms of each slab alone, for up to three pairs of endings. The values are those of the pair with the highest work of separation less the cost of its two cuts, which is the potential's less what the bare slabs gain in DFT. Band edges are those of the unstrained bulk crystals in HSE06, plus any spin–orbit shift from r²SCAN in VASP, lined up by the atoms' potentials in each slab's middle, and followed to the interface along any field there.", "check_against_measurements": {"summary": "The valence offsets were compared with published measurements on 103 pairs, whatever face was measured, and the conduction offsets on 40, many of them derived from measured gaps. They were 0.91 and 0.93 eV off (root mean square). Half of the valence offsets were within 0.38 eV, but 19 missed by over 1 eV, and the worst by 3.9 eV. Sorted afterwards, those with a face that is said to be made neutral by a partly filled plane, or with a warning of a field, did no better than predicting no change, and those with a gap of over 6 eV were about 1.2 eV off. The work and the dipole are unchecked. About a fifth of the library was added after this comparison: most of its magnets, ordered alloys and semimetals, every crystal of over 24 atoms, and those with Pr, Nd or a noble gas.", "properties": {"valence offset": {"bar": "missed, with a mean error in a change of 0.92 eV, against a bar of 0.35 and 1.76 for predicting no change", "least_change_taken_as_resolved": "0.95 eV"}, "conduction offset": {"bar": "missed, with a mean error in a change of 0.70 eV, against a bar of 0.35 and 1.42 for predicting no change", "least_change_taken_as_resolved": "0.95 eV"}}}, "known_limit": "Our DFT code often warns that a k-mesh, which is shifted off Γ, lacks the crystal's symmetry. For 107 bulk crystals with that warning, the HSE06 gaps were within 0.1 eV of VASP's. Its effect on the slabs is untested.", "warnings": ["Spin–orbit coupling may close or invert YNiBi's gap, which these edges don't allow for, so they may be out by a few tenths of an eV.", "Nothing tests how far the two crystals would react in time, or whether this interface could be grown. Other faces, endings or oxygen contents can give very different values."], "caution": "Some of these results are doubtful; see the notes after them.", "substrate": {"formula": "YNiBi", "space_group": "F-43m", "lattice_lengths_A": [6.427, 6.427, 6.427], "face": "(110)", "cells_in_the_ending": 1, "outer_planes_before_relaxing": "YNiBi, YNiBi at 2.3 Å", "on_the_relaxed_bare_face": "each element's outermost atom lies at a depth of 0.0 Å for Bi, 0.2 Å for Y and 0.4 Å for Ni", "hse06_gap_eV": 0.22, "r2scan_rvv10_gap_without_spin_orbit_coupling_eV": 0.3, "spin_orbit_coupling_included": true, "bare_ionisation_energy_eV": 3.66, "bare_electron_affinity_eV": 3.45}, "film": {"formula": "ZnGeAs2", "space_group": "I-42d", "lattice_lengths_A": [5.655, 5.655, 11.166], "face": "(110)", "cells_in_the_ending": 1, "outer_planes_before_relaxing": "ZnGeAs₂, ZnGeAs₂ at 2.0 Å", "on_the_relaxed_bare_face": "each element's outermost atom lies at a depth of 0.0 Å for As, 0.8 Å for Ge and 0.8 Å for Zn", "note": "The lattice lengths are the unstrained crystal's, and the bare levels the strained film's.", "hse06_gap_eV": 1.02, "r2scan_rvv10_gap_without_spin_orbit_coupling_eV": 0.65, "spin_orbit_coupling_included": true, "bare_ionisation_energy_eV": 5.12, "bare_electron_affinity_eV": 4.1}, "fit": "2 cells of ZnGeAs₂(110) on 3 of YNiBi(110), with [1-10] along [1-1-2], in 87.6 Å² and 186 atoms; the film is strained by −0.3% and −1.6% in the plane and +0.5% along its normal", "values": {"valence_offset_eV": -0.31, "conduction_offset_eV": 0.49, "work_of_separation_J_per_m2": 1.42, "shortest_distance_across_A": 2.35, "interface_dipole_eV": 1.15, "alignment": "straddling (type I), with the lower conduction edge in YNiBi and the higher valence edge in YNiBi"}, "standard_errors": {}, "definitions": {"valence_offset_eV": "The film's valence edge less the substrate's.", "conduction_offset_eV": "The film's conduction edge less the substrate's.", "work_of_separation_J_per_m2": "The energy to part the interface into two relaxed slabs, with the film still strained.", "shortest_distance_across_A": "The shortest distance between an atom of the substrate and one of the film.", "interface_dipole_eV": "How far joining raises the film's levels against the substrate's, from where a common vacuum level puts them."}, "search": ["the learned potential PET-MAD, with D3's dispersion, relaxed 32 placings, and has a work of separation of 1.44 J/m² for this one", "YNiBi ends, before relaxing and in one cell of its face, in YNiBi, YNiBi at 2.3 Å", "ZnGeAs₂ ends, before relaxing and in one cell of its face, in ZnGeAs₂, ZnGeAs₂ at 2.0 Å"], "other_endings": [], "bonding": "shortest distance across 2.35 Å (Ge–Ni, the film's atom first); contacts within 1.17 times their covalent radii and 0.7 Å of both atoms' shortest: Ge–Ni 2.3 per nm² at 2.35–2.44 Å, As–Ni 1.1 per nm² at 2.39 Å, Ge–Y 2.3 per nm² at 2.80–2.98 Å, As–Y 5.7 per nm² at 2.87–3.41 Å, As–Bi 1.1 per nm² at 2.91 Å, Zn–Bi 2.3 per nm² at 2.91–2.97 Å, Zn–Y 1.1 per nm² at 3.52 Å", "structure": {"cell_A": [[4.545, 6.427, 0.0], [-9.09, 6.427, 0.0], [0.0, 0.0, 60.48]], "symbols": "Y Ni Bi Y Ni Bi Y Ni Bi Y Ni Bi Y Ni Bi Y Ni Bi Y Ni Bi Y Ni Bi Y Ni Bi Y Ni Bi Y Ni Bi Y Ni Bi Y Ni Bi Y Ni Bi Y Ni Bi Y Ni Bi Y Ni Bi Y Ni Bi Y Ni Bi Y Ni Bi Y Ni Bi Y Ni Bi Y Ni Bi Y Ni Bi Y Ni Bi Y Ni Bi Y Ni Bi Y Ni Bi Y Ni Bi Y Ni Bi As Zn Ge As As Zn Ge As As Zn Ge As As Zn Ge As As Zn Ge As As Zn Ge As As Zn Ge As As Zn Ge As As Zn Ge As As Zn Ge As As Zn Ge As As Zn Ge As As Zn Ge As As Zn Ge As As Zn Ge As As Zn Ge As As Zn Ge As As Zn Ge As As Zn Ge As As Zn Ge As As Zn Ge As As Zn Ge As As Zn Ge As As Zn Ge As", "substrate_atoms": 90, "positions_from_the_learned_potential_A": [[-2.28, 9.63, 7.73], [-4.55, 7.96, 7.89], [-2.27, 6.47, 7.56], [-4.55, 6.43, 9.95], [-2.27, 11.25, 9.94], [-4.55, 9.66, 9.97], [-2.27, 9.64, 12.25], [-4.54, 8.03, 12.25], [-2.27, 6.43, 12.25], [-4.54, 6.43, 14.52], [-2.27, 11.25, 14.52], [-4.54, 9.64, 14.52], [-2.27, 9.64, 16.79], [-4.54, 8.03, 16.79], [-2.27, 6.43, 16.79], [-4.54, 6.43, 19.06], [-2.27, 11.25, 19.06], [-4.54, 9.64, 19.06], [-2.27, 9.64, 21.34], [-4.54, 8.03, 21.34], [-2.27, 6.43, 21.34], [-4.56, 6.42, 23.59], [-6.82, 4.83, 23.59], [-4.56, 9.63, 23.61], [-2.25, 9.63, 25.82], [-4.57, 8.03, 25.89], [-2.35, 6.44, 25.88], [-4.59, 6.65, 28.4], [-6.65, 4.84, 28.11], [-4.45, 9.8, 27.98], [-6.82, 9.63, 7.73], [-0.0, 1.53, 7.89], [-6.82, 6.47, 7.56], [-4.55, 12.85, 9.95], [2.27, 4.82, 9.94], [-0.0, 3.23, 9.97], [-6.82, 9.64, 12.25], [0.0, 1.61, 12.25], [-6.82, 6.43, 12.25], [0.0, 0.0, 14.52], [2.27, 4.82, 14.52], [0.0, 3.21, 14.52], [2.27, 3.21, 16.79], [0.0, 1.61, 16.79], [-6.82, 6.43, 16.79], [0.0, 0.0, 19.06], [2.27, 4.82, 19.06], [0.0, 3.21, 19.06], [2.27, 3.21, 21.34], [0.0, 1.61, 21.34], [-6.82, 6.43, 21.34], [-4.54, 12.84, 23.63], [2.28, 4.82, 23.62], [0.02, 3.2, 23.61], [2.26, 3.25, 25.93], [0.02, 1.57, 25.91], [-6.78, 6.44, 25.94], [-8.97, 6.55, 28.39], [2.08, 4.96, 28.25], [-0.07, 3.25, 28.09], [-2.28, 3.21, 7.73], [-0.0, 7.96, 7.89], [2.27, 6.47, 7.56], [-0.0, 6.43, 9.95], [-2.27, 4.82, 9.94], [-4.55, 3.23, 9.97], [-2.27, 3.21, 12.25], [-0.0, 8.03, 12.25], [2.27, 6.43, 12.25], [0.0, 6.43, 14.52], [-2.27, 4.82, 14.52], [-4.54, 3.21, 14.52], [-2.27, 3.21, 16.79], [-0.0, 8.03, 16.79], [2.27, 6.43, 16.79], [0.0, 6.43, 19.06], [-2.27, 4.82, 19.06], [0.0, 9.64, 19.06], [-2.27, 3.21, 21.34], [-0.0, 8.03, 21.34], [2.27, 6.43, 21.34], [0.01, 6.42, 23.63], [-2.27, 4.83, 23.59], [-4.54, 3.21, 23.58], [-2.25, 3.22, 25.83], [0.02, 8.07, 25.85], [2.3, 6.45, 25.95], [-0.13, 6.54, 28.09], [-2.36, 4.92, 28.1], [-4.51, 3.36, 28.07], [1.52, 5.09, 52.92], [3.59, 5.98, 52.11], [-0.9, 9.36, 52.1], [-3.02, 8.37, 52.67], [0.49, 8.18, 50.54], [0.61, 5.73, 50.69], [-1.78, 2.59, 50.56], [-1.72, 5.02, 50.51], [-2.9, 8.24, 48.53], [-0.61, 9.01, 48.51], [3.96, 5.82, 48.52], [1.66, 5.02, 48.55], [-1.75, 5.01, 46.52], [-1.73, 2.59, 46.52], [0.54, 5.81, 46.52], [0.53, 8.22, 46.52], [1.66, 5.01, 44.51], [3.95, 5.8, 44.51], [-0.6, 9.02, 44.51], [-2.88, 8.22, 44.51], [0.52, 8.23, 42.51], [0.54, 5.81, 42.5], [-1.73, 2.59, 42.5], [-1.74, 5.01, 42.5], [-2.88, 8.22, 40.5], [1.68, 2.59, 40.49], [3.95, 5.81, 40.5], [1.66, 5.01, 40.49], [-1.75, 5.01, 38.49], [-1.73, 2.59, 38.48], [0.54, 5.81, 38.48], [0.53, 8.22, 38.48], [1.66, 5.01, 36.48], [3.95, 5.8, 36.47], [-0.6, 9.02, 36.48], [-2.88, 8.22, 36.47], [0.51, 8.21, 34.46], [0.45, 5.8, 34.51], [-1.76, 2.64, 34.47], [-1.84, 5.05, 34.41], [-2.92, 8.24, 32.36], [-7.27, 8.95, 32.41], [3.89, 5.9, 32.79], [1.68, 4.96, 32.6], [-1.6, 5.2, 30.32], [-1.62, 2.77, 30.5], [1.28, 5.7, 30.34], [0.74, 8.2, 30.42], [-5.3, 5.09, 52.92], [-3.22, 5.98, 52.11], [1.37, 2.94, 52.1], [-0.75, 1.94, 52.67], [-6.33, 8.18, 50.54], [-6.2, 5.73, 50.69], [-4.05, 9.02, 50.56], [-3.99, 11.44, 50.51], [-0.63, 1.81, 48.53], [1.66, 2.59, 48.51], [-2.86, 5.82, 48.52], [-5.16, 5.02, 48.55], [-4.02, 11.44, 46.52], [-4.0, 9.02, 46.52], [-6.28, 5.81, 46.52], [-6.29, 8.22, 46.52], [-5.16, 5.01, 44.51], [-2.87, 5.8, 44.51], [1.68, 2.59, 44.51], [-0.61, 1.79, 44.51], [-6.29, 8.23, 42.51], [-6.28, 5.81, 42.5], [-4.01, 9.02, 42.5], [-4.01, 11.44, 42.5], [-0.61, 1.8, 40.5], [-0.6, 9.02, 40.49], [-2.87, 5.81, 40.5], [-5.15, 5.01, 40.49], [-4.02, 11.44, 38.49], [-4.0, 9.02, 38.48], [-6.28, 5.81, 38.48], [-6.29, 8.22, 38.48], [-5.16, 5.01, 36.48], [-2.87, 5.8, 36.47], [1.68, 2.59, 36.48], [-0.61, 1.79, 36.47], [-6.24, 8.2, 34.48], [-6.18, 5.78, 34.41], [-3.97, 9.01, 34.45], [-3.91, 11.43, 34.6], [-0.55, 1.87, 32.53], [-0.55, 8.94, 32.36], [-2.91, 5.81, 32.33], [-5.18, 4.91, 32.37], [-4.37, 11.42, 30.8], [-4.55, 8.99, 30.7], [-6.56, 5.5, 30.4], [-6.7, 7.92, 30.25]], "relaxed_positions_A": [[-2.28, 9.63, 7.73], [-4.55, 7.96, 7.89], [-2.27, 6.47, 7.56], [-4.55, 6.43, 9.95], [-2.27, 11.25, 9.94], [-4.55, 9.66, 9.97], [-2.27, 9.64, 12.25], [-4.54, 8.03, 12.25], [-2.27, 6.43, 12.25], [-4.54, 6.43, 14.52], [-2.27, 11.25, 14.52], [-4.54, 9.64, 14.52], [-2.27, 9.64, 16.79], [-4.54, 8.03, 16.79], [-2.27, 6.43, 16.79], [-4.54, 6.43, 19.06], [-2.27, 11.25, 19.06], [-4.54, 9.64, 19.06], [-2.27, 9.64, 21.34], [-4.54, 8.03, 21.34], [-2.27, 6.43, 21.34], [-4.58, 6.43, 23.61], [-6.83, 4.82, 23.61], [-4.57, 9.64, 23.61], [-2.27, 9.62, 25.86], [-4.59, 8.05, 25.91], [-2.36, 6.44, 25.86], [-4.58, 6.57, 28.31], [-6.74, 4.77, 28.17], [-4.59, 9.81, 27.98], [-6.82, 9.63, 7.73], [-0.0, 1.53, 7.89], [-6.82, 6.47, 7.56], [-4.55, 12.85, 9.95], [2.27, 4.82, 9.94], [-0.0, 3.23, 9.97], [-6.82, 9.64, 12.25], [0.0, 1.61, 12.25], [-6.82, 6.43, 12.25], [0.0, 0.0, 14.52], [2.27, 4.82, 14.52], [0.0, 3.21, 14.52], [2.27, 3.21, 16.79], [0.0, 1.61, 16.79], [-6.82, 6.43, 16.79], [0.0, 0.0, 19.06], [2.27, 4.82, 19.06], [0.0, 3.21, 19.06], [2.27, 3.21, 21.34], [0.0, 1.61, 21.34], [-6.82, 6.43, 21.34], [-4.56, 12.85, 23.62], [2.26, 4.82, 23.6], [-0.0, 3.2, 23.58], [2.2, 3.22, 25.87], [-0.01, 1.57, 25.88], [-6.83, 6.41, 25.94], [-9.12, 6.56, 28.36], [2.11, 4.9, 28.19], [-0.09, 3.24, 28.07], [-2.28, 3.21, 7.73], [-0.0, 7.96, 7.89], [2.27, 6.47, 7.56], [-0.0, 6.43, 9.95], [-2.27, 4.82, 9.94], [-4.55, 3.23, 9.97], [-2.27, 3.21, 12.25], [0.0, 8.03, 12.25], [2.27, 6.43, 12.25], [0.0, 6.43, 14.52], [-2.27, 4.82, 14.52], [-4.54, 3.21, 14.52], [-2.27, 3.21, 16.79], [0.0, 8.03, 16.79], [2.27, 6.43, 16.79], [0.0, 6.43, 19.06], [-2.27, 4.82, 19.06], [0.0, 9.64, 19.06], [-2.27, 3.21, 21.34], [0.0, 8.03, 21.34], [2.27, 6.43, 21.34], [-0.0, 6.43, 23.62], [-2.28, 4.84, 23.58], [-4.56, 3.22, 23.58], [-2.27, 3.21, 25.81], [-0.01, 8.08, 25.86], [2.26, 6.43, 25.93], [-0.14, 6.52, 28.09], [-2.38, 4.91, 28.08], [-4.49, 3.34, 28.07], [1.61, 5.1, 52.94], [3.68, 5.99, 52.14], [-0.81, 9.37, 52.12], [-2.93, 8.38, 52.69], [0.58, 8.18, 50.56], [0.7, 5.74, 50.71], [-1.69, 2.6, 50.58], [-1.63, 5.03, 50.53], [-2.81, 8.25, 48.55], [-0.52, 9.02, 48.53], [4.05, 5.83, 48.55], [1.75, 5.03, 48.58], [-1.66, 5.02, 46.55], [-1.64, 2.6, 46.54], [0.63, 5.81, 46.54], [0.62, 8.23, 46.54], [1.75, 5.02, 44.54], [4.04, 5.81, 44.53], [-0.51, 9.03, 44.54], [-2.79, 8.23, 44.53], [0.61, 8.23, 42.53], [0.63, 5.81, 42.53], [-1.64, 2.6, 42.53], [-1.65, 5.02, 42.52], [-2.79, 8.23, 40.52], [1.77, 2.6, 40.52], [4.04, 5.81, 40.52], [1.75, 5.02, 40.51], [-1.66, 5.02, 38.51], [-1.64, 2.6, 38.51], [0.63, 5.81, 38.51], [0.62, 8.23, 38.51], [1.75, 5.02, 36.5], [4.04, 5.81, 36.5], [-0.51, 9.03, 36.5], [-2.79, 8.23, 36.5], [0.61, 8.22, 34.48], [0.54, 5.81, 34.54], [-1.65, 2.65, 34.5], [-1.74, 5.06, 34.43], [-2.82, 8.24, 32.41], [-7.18, 8.99, 32.44], [3.99, 5.89, 32.76], [1.75, 5.0, 32.58], [-1.56, 5.14, 30.31], [-1.57, 2.72, 30.52], [1.36, 5.65, 30.28], [0.78, 8.15, 30.39], [-5.21, 5.1, 52.94], [-3.13, 5.99, 52.14], [1.46, 2.94, 52.12], [-0.66, 1.95, 52.69], [-6.24, 8.18, 50.56], [-6.11, 5.74, 50.71], [-3.96, 9.03, 50.58], [-3.9, 11.45, 50.53], [-0.54, 1.82, 48.55], [1.75, 2.6, 48.53], [-2.77, 5.83, 48.55], [-5.07, 5.03, 48.58], [-3.93, 11.45, 46.55], [-3.91, 9.03, 46.54], [-6.19, 5.81, 46.54], [-6.2, 8.23, 46.54], [-5.06, 5.02, 44.54], [-2.78, 5.81, 44.53], [1.77, 2.6, 44.54], [-0.52, 1.8, 44.53], [-6.2, 8.23, 42.53], [-6.18, 5.81, 42.53], [-3.91, 9.03, 42.53], [-3.92, 11.45, 42.52], [-0.52, 1.8, 40.52], [-0.51, 9.03, 40.52], [-2.78, 5.81, 40.52], [-5.06, 5.02, 40.51], [-3.93, 11.45, 38.51], [-3.91, 9.03, 38.51], [-6.19, 5.81, 38.51], [-6.2, 8.23, 38.51], [-5.06, 5.02, 36.5], [-2.78, 5.81, 36.5], [1.77, 2.6, 36.5], [-0.52, 1.8, 36.5], [-6.16, 8.21, 34.49], [-6.1, 5.78, 34.43], [-3.88, 9.03, 34.48], [-3.85, 11.45, 34.6], [-0.45, 1.87, 32.53], [-0.45, 8.92, 32.37], [-2.81, 5.81, 32.34], [-5.07, 4.9, 32.41], [-4.19, 11.45, 30.75], [-4.5, 9.02, 30.84], [-6.39, 5.56, 30.45], [-6.63, 7.97, 30.21]], "largest_force_eV_per_A": 0.041}, "notes_on_the_results": {"warnings": ["The joined cell has next to no gap in r²SCAN, so the offsets depend on how the states there are filled."]}, "run_times": ["structure search with the learned potential PET-MAD and D3 (186 atoms): 311 s on 16 vCPUs (AMD EPYC).", "r²SCAN+rVV10 potentials and edges of a bulk crystal in our DFT code, 2 runs (3 to 8 atoms): 7 to 10 s each on 16 vCPUs (AMD EPYC, Intel Xeon).", "HSE06 band edges of a bulk crystal in our DFT code, 2 runs (3 to 8 atoms): 12 to 28 s each on 16 vCPUs (AMD EPYC, Intel Xeon).", "r²SCAN+rVV10 relaxation of a slab in our DFT code, 3 runs (90 to 186 atoms): 125 to 1,359 s each on 16 vCPUs (AMD EPYC).", "r²SCAN+rVV10 single point of a slab in our DFT code, 3 runs (90 to 186 atoms): 78 to 555 s each on 16 vCPUs (AMD EPYC, Intel Xeon)."]}